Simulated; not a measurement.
{"film": "amorphous In–Zn oxide (In:Zn = 1:2)", "defect": "an oxygen vacancy", "series": "Oxygen vacancies in amorphous In–Zn oxide (In:Zn = 1:2), from site to site", "method": "Plane-wave PAW DFT in our DFT code, at the one k-point (¼, ¼, ¼) and at the film's own fixed lattice. r²SCAN found the structures, with the middle of a smooth cutoff at 330 eV in the searches and then at 540 eV. HSE06, DD-PBE0 and HISS are single points at those structures, at 510 eV. DD-PBE0 has 1/ε∞ = 0.249 of exact exchange, by the film's calculated ε∞, and HISS is a double range-separated hybrid. An even number of electrons was relaxed without spin, and then tested for a lower magnetic state in r²SCAN, but in the hybrids only at saddles with a narrow gap. \"HSE06, relaxed\" is no single point, but has each structure converged again in HSE06. At each charge DFT relaxed starting structures about the site, and for a full shell that stayed there a learned potential proposed more. The lowest form at the site was taken, which needn't be the lowest in the cell. Where hops were searched, it then settled, step by step, into any lower minimum that it reaches with its electrons kept, either over less than 0.2 eV or, if that minimum is no hop away, by a way no higher than its lowest hop. Values are for the settled form unless they say otherwise. A vacancy lies at that O site of the perfect film which is left over when all O are matched to those by the least movement, so it can move while trapped electrons stay on some of the same metals. An ionised one often settles at another site, and its main level then includes that move. Annealing, which wasn't done, would let an ionised one find lower sites and the glass close up further about it, and so raise its levels. A hop moves an O or H by over 1.5 Å to another site, or changes what an H is bonded to. It keeps any trapped electrons at every minimum and saddle on its way, and in r²SCAN has a barrier back of at least 0.15 eV. Its barrier is r²SCAN's highest saddle over the start, with no zero-point energy or correction for images. Where it has several, those within 0.1 eV of that one were tested too, and some lower ones, as where its prefactor is large. Its rate adds the waiting time over any of them that lengthens the wait by a quarter or more in some method. An untested one may still be the slowest. A rate is along that one way, and counts no time in any minimum but the start. A hop's end may fall further. A single hop may be undone, so these aren't the activation energies of diffusion. Climbing-image nudged elastic bands (NEBs) ran towards the likeliest neighbouring minima. A saddle was sought at each hump, and any that converged was relaxed down both sides, until saddles, or NEBs with no hump, joined the two ends, or a few rounds had run. The lowest hops found are given, with each sort of end in turn. Rates are from harmonic transition-state theory with quantum modes and no thermal expansion, times Skodje and Truhlar's tunnelling factor for a parabolic barrier. A prefactor is one saddle's rate divided by exp(−barrier/kT), so it includes the zero-point energy, which the barrier leaves out. Every method's rate has r²SCAN's prefactor, in which any other mode within 15 cm⁻¹ of zero counts as 15. The modes are the whole cell's, at the lower cutoff. Structures and charges are r²SCAN's. In, Ga and Zn count as bonded to O within 2.65, 2.35 and 2.5 Å, and to H within 2.45, 2.2 and 2.25. A bond to O is broken or made if it passes that by 0.15 Å on both sides. Coordinates are in Å from the O, the vacant site, the H or the middle of two H.", "film's_making": "The film is modelled by 7 cubic, periodic and stoichiometric cells of 156 atoms, with no surface and no hydrogen of their own. A learned potential cooled each from a melt, at 10 K/ps from 1,900 to 700 K, at no pressure. 1 more of this film's cells was dropped for beginning to crystallise. r²SCAN relaxed the cells to zero pressure, though a cube keeps a shear stress of about 1 GPa, and aged them: it put a vacancy (neutral, and +2) or a proton at each O, or a hydride beside each metal atom, relaxed, undid that and relaxed again, and kept any form that was over 0.04 eV lower with no O–O or metal–metal bond. A wider search can still find lower ones. A sputtered or ALD film isn't made so, and its structure may differ.", "known_errors": "At 34 sites r²SCAN's search was repeated with twice the effort and another seed. Of their 50 lowest barriers, 37 stayed within 0.05 eV. The rest moved by a median of 24%, and three several-fold, mostly as the defect began in another form. At the full cutoff and with opposite finite differences, 12 hops' r²SCAN prefactors moved by 0.08 of a decade (root mean square; 20%), but the harmonic approximation itself wasn't tested. Converged again in cells eight times as large, in r²SCAN at the lower cutoff, 61 barriers moved by 0.10 eV (root mean square; 12% of their mean), and most where the defect rearranges the film widely. Nine more had saddles whose filled level lay over r²SCAN's conduction edge or within 0.3 eV of it, and at least four of those ionised. Even with their electrons kept at the defect, the nine fell by 25% on average (17% in HSE06 at those structures), and two by over 75%. At the same structures, 31 r²SCAN barriers differed in VASP by 0.05 eV (root mean square; 6%). Against the RPA at the same structures, 36 barriers of defects with H were on average 12% lower in r²SCAN, and 7 to 8% in HSE06 and DD-PBE0, while HISS's scattered by 12%. For 24 of bare vacancies, the root mean square difference was 5% in HSE06 and DD-PBE0, 10% in r²SCAN and 14% in HISS. ", "lab_check": "We found no measured barrier or rate that is known to be this defect's, so these values are unchecked. Models of films' anneals and transistors' drift that were built on like calculations have missed their tests against measurements.", "cell": {"atoms": "In24 Zn48 O84", "side_Å": 12.53, "film's_density_g/cm³": 6.17}, "site": "cell 2, site 96 (In2Zn2), an O that was chosen at random, apart from its cell's others", "charges": [{"charge": "+2", "start": {"vacant_O_site_in_the_perfect_film,_which_isn't_the_chosen_one": {"its_metals_(and_how_many_O_each_has)": "In at 2.17 Å (5 O), In at 2.26 Å (6 O), In at 2.30 Å (6 O), In at 2.37 Å (6 O)", "Bader_charge_e": -1.3, "electron's_potential_energy_over_the_mean_at_O_eV": 0.5}}, "search": "20 relaxations at neighbouring places, 49 NEBs and 43 saddles", "hops": [{"hop": "the vacancy moves", "saddles_on_the_way": 3, "at_the_highest": "a rearrangement on the way", "film's_change": {"furthest_move": "O by 2.72 Å", "move_over_0.5_Å": "7 O and 2 Zn", "bonds_broken": "4 In–O and 6 Zn–O", "bonds_made": "6 In–O and 4 Zn–O"}, "saddle": {"its_unstable_mode_moves_most": "O", "moving_O's_metals": "Zn at 2.06 Å (4 O), Zn at 2.06 Å (4 O), In at 2.28 Å (6 O), Zn at 2.43 Å (5 O), In at 2.52 Å (5 O)", "atoms_within_3.5_Å_of_the_moving_O_xyz": "O 0.00 0.00 0.00; Zn 1.86 0.18 0.85; Zn -2.02 0.30 0.29; In 0.04 -2.26 -0.26; Zn 0.12 2.43 0.10; In 0.57 0.56 -2.39; O -0.32 -1.33 -2.24; O -0.42 1.85 1.85; O 2.25 -1.60 0.07; In -0.54 -0.49 2.76; O -2.28 -1.05 1.70; O 0.88 2.48 -1.79; O 1.52 0.09 2.80; O -3.03 0.52 -1.36", "imaginary_wavenumber_cm⁻¹": 115}, "end": {"metals_about_the_emptied_site": "In2Zn2"}, "end_over_the_start_eV": {"r²SCAN": 0.35, "HSE06": 0.49, "DD-PBE0": 0.49, "HISS": 0.67}, "barrier_eV": {"r²SCAN": 0.53, "HSE06": 0.64, "DD-PBE0": 0.64, "HISS": 0.82}, "barrier's_range_across_methods": {"eV": 0.29, "percent_of_their_mean": 45}, "zero-point_change_eV": -0.07, "rates": {"100 °C": {"prefactor_THz": 280.0, "log10_of_the_rate_per_second": {"r²SCAN": 7.3, "HSE06": 5.8, "DD-PBE0": 5.8, "HISS": 3.3}, "range_in_decades": 4.0}, "250 °C": {"prefactor_THz": 220.0, "log10_of_the_rate_per_second": {"r²SCAN": 9.2, "HSE06": 8.2, "DD-PBE0": 8.2, "HISS": 6.4}, "range_in_decades": 2.8}, "400 °C": {"prefactor_THz": 200.0, "log10_of_the_rate_per_second": {"r²SCAN": 10.3, "HSE06": 9.5, "DD-PBE0": 9.5, "HISS": 8.1}, "range_in_decades": 2.2}}}, {"hop": "the vacancy moves", "saddles_on_the_way": 4, "at_the_highest": "a rearrangement on the way", "film's_change": {"furthest_move": "O by 2.36 Å", "move_over_0.5_Å": "11 O, 7 Zn and 2 In", "bonds_broken": "5 In–O and 7 Zn–O", "bonds_made": "6 In–O and 7 Zn–O"}, "saddle": {"its_unstable_mode_moves_most": "Zn", "moving_O's_metals": "Zn at 1.98 Å (4 O), Zn at 2.03 Å (4 O), In at 2.30 Å (5 O), Zn at 2.38 Å (4 O), In at 2.60 Å (5 O)", "atoms_within_3.5_Å_of_the_moving_O_xyz": "O 0.00 0.00 0.00; Zn -1.71 -0.04 -1.00; Zn 1.88 0.67 -0.37; In 0.54 -1.94 -1.11; Zn -1.29 1.76 0.96; In 0.63 -1.41 2.08; O -1.30 -1.97 1.85; O -1.29 -1.79 -2.07; O 2.31 -1.08 -1.65; O 1.29 -2.80 0.64; O 0.51 0.33 3.14; O 2.84 0.91 1.24; Zn -2.90 -0.83 1.63; O 2.23 1.68 -1.99; O -0.21 3.27 1.08; O -3.42 -0.51 -0.23", "imaginary_wavenumber_cm⁻¹": 45}, "end": {"metals_about_the_emptied_site": "InZn2"}, "end_over_the_start_eV": {"r²SCAN": 0.53, "HSE06": 0.66, "DD-PBE0": 0.65, "HISS": 0.68}, "barrier_eV": {"r²SCAN": 0.76, "HSE06": 0.86, "DD-PBE0": 0.85, "HISS": 0.89}, "barrier's_range_across_methods": {"eV": 0.13, "percent_of_their_mean": 16}, "zero-point_change_eV": -0.02, "other_saddles_that_slow_it": [{"over_r²SCAN's_highest_eV": {"r²SCAN": -0.07, "HSE06": -0.16, "DD-PBE0": -0.15, "HISS": -0.17}, "imaginary_wavenumber_cm⁻¹": 97, "zero-point_change_eV": -0.02, "prefactor_THz": {"100 °C": 15.0, "250 °C": 15.0, "400 °C": 15.0}}], "rates": {"100 °C": {"prefactor_THz": 20.0, "log10_of_the_rate_per_second": {"r²SCAN": 3.0, "HSE06": 1.7, "DD-PBE0": 1.8, "HISS": 1.3}, "range_in_decades": 1.7}, "250 °C": {"prefactor_THz": 21.0, "log10_of_the_rate_per_second": {"r²SCAN": 5.9, "HSE06": 5.0, "DD-PBE0": 5.1, "HISS": 4.8}, "range_in_decades": 1.2}, "400 °C": {"prefactor_THz": 21.0, "log10_of_the_rate_per_second": {"r²SCAN": 7.5, "HSE06": 6.9, "DD-PBE0": 6.9, "HISS": 6.7}, "range_in_decades": 0.9}}, "notes": ["Its rates count the other saddle given too, while the barrier and the prefactor beside them are those of r²SCAN's highest alone. A height over it is from single points at both saddles, as the search left them, with spin tested only at a narrow gap."]}, {"hop": "the vacancy moves", "saddles_on_the_way": 3, "film's_change": {"furthest_move": "O by 1.85 Å", "move_over_0.5_Å": "11 O and 8 Zn", "bonds_broken": "3 In–O and 12 Zn–O", "bonds_made": "4 In–O and 5 Zn–O"}, "saddle": {"its_unstable_mode_moves_most": "O", "moving_O's_metals": "Zn at 1.89 Å (4 O), Zn at 1.98 Å (4 O), Zn at 1.98 Å (4 O)", "atoms_within_3.5_Å_of_the_moving_O_xyz": "O 0.00 0.00 0.00; Zn 1.84 -0.26 -0.34; Zn -0.38 0.68 -1.82; Zn -1.41 -0.54 1.28; Zn -0.42 -2.48 -0.56; O -2.19 -1.72 -0.15; O -1.70 1.93 -1.22; O 1.41 -2.27 -1.09; O 2.67 1.03 0.83; Zn -2.40 1.87 0.52; Zn 1.33 2.56 1.11; O -0.48 -1.16 2.88; Zn 0.76 0.34 3.13; O -0.38 -0.62 -3.27; O -2.60 0.83 2.08", "imaginary_wavenumber_cm⁻¹": 97}, "end": {"metals_about_the_emptied_site": "In2Zn2"}, "end_over_the_start_eV": {"r²SCAN": 0.55, "HSE06": 0.71, "DD-PBE0": 0.7, "HISS": 0.68}, "barrier_eV": {"r²SCAN": 0.82, "HSE06": 0.9, "DD-PBE0": 0.89, "HISS": 0.84}, "barrier's_range_across_methods": {"eV": 0.08, "percent_of_their_mean": 10}, "zero-point_change_eV": 0.03, "rates": {"100 °C": {"prefactor_THz": 7.4, "log10_of_the_rate_per_second": {"r²SCAN": 1.8, "HSE06": 0.7, "DD-PBE0": 0.8, "HISS": 1.6}, "range_in_decades": 1.1}, "250 °C": {"prefactor_THz": 9.5, "log10_of_the_rate_per_second": {"r²SCAN": 5.1, "HSE06": 4.3, "DD-PBE0": 4.4, "HISS": 4.9}, "range_in_decades": 0.8}, "400 °C": {"prefactor_THz": 11.0, "log10_of_the_rate_per_second": {"r²SCAN": 6.9, "HSE06": 6.3, "DD-PBE0": 6.3, "HISS": 6.8}, "range_in_decades": 0.6}}}], "notes": ["At the start, relaxing in HSE06 led to another structure, with a move of 0.6 Å, so that has no value."]}, {"charge": "0", "start": {"vacant_O_site_in_the_perfect_film": {"its_metals_(and_how_many_O_each_has)": "Zn at 1.96 Å (4 O), Zn at 2.03 Å (4 O), In at 2.06 Å (5 O), In at 2.46 Å (6 O)", "Bader_charge_e": -1.27, "electron's_potential_energy_over_the_mean_at_O_eV": -0.32}, "trapped_electrons": {"of_the_highest_filled_level": "In with 3 O has 19% (and gains 0.70 e), Zn with 3 O has 9% (and gains 0.22 e), Zn with 4 O has 7% (and gains 0.13 e)", "closest_of_those_metals": "Zn–Zn at 2.70 Å, against 2.86 in the perfect film"}}, "search": "15 relaxations at neighbouring places, 30 NEBs and 31 saddles", "ionising": "It can give electrons to the conduction band. In r²SCAN the lowest such way found has its top 0.34 eV over the start. That is only an upper bound, and has no rate, since the band lies well over its true edge at this k-point. That way is lower than any hop that was found at this charge, so in r²SCAN it would probably ionise first.", "hops": [{"hop": "the vacancy moves", "saddles_on_the_way": 2, "film's_change": {"furthest_move": "O by 2.33 Å", "move_over_0.5_Å": "8 O, 3 In and 2 Zn", "bonds_broken": "5 In–O and 6 Zn–O", "bonds_made": "6 In–O and 4 Zn–O"}, "saddle": {"its_unstable_mode_moves_most": "O", "moving_O's_metals": "Zn at 2.05 Å (4 O), Zn at 2.13 Å (4 O), In at 2.31 Å (4 O), In at 2.43 Å (4 O)", "atoms_within_3.5_Å_of_the_moving_O_xyz": "O 0.00 0.00 0.00; Zn -1.20 -1.04 1.29; Zn 1.72 0.73 -1.02; In -1.48 -0.17 -1.76; In 1.91 -0.79 1.28; O -0.70 -2.75 0.41; O -1.08 2.63 0.80; In 0.91 2.27 1.66; Zn -2.58 1.34 0.57; O 1.62 2.60 -0.40; O 1.64 0.36 -2.85; Zn 0.36 -3.17 -1.13; O 3.39 -0.10 -0.17", "imaginary_wavenumber_cm⁻¹": 289}, "end": {"trapped_electrons": {"in_a_bond_whose_level_is_mixed_with_r²SCAN's_highest_valence_state,_or_lies_under_it": "In with 5 O (and gains 0.23 e), In with 3 O (and gains 0.84 e)", "closest_of_those_metals": "In–In at 2.98 Å, against 3.67 in the perfect film"}, "metals_about_the_emptied_site": "In2Zn2"}, "end_over_the_start_eV": {"r²SCAN": 0.38, "HSE06": 0.32, "DD-PBE0": 0.32, "HISS": 0.11, "HSE06, relaxed": 0.33}, "barrier_eV": {"r²SCAN": 1.54, "HSE06": 1.68, "DD-PBE0": 1.71, "HISS": 1.92, "HSE06, relaxed": 1.69}, "barrier's_range_across_methods": {"eV": 0.37, "percent_of_their_mean": 22}, "zero-point_change_eV": -0.02, "rates": {"100 °C": {"prefactor_THz": 11.0, "log10_of_the_rate_per_second": {"r²SCAN": -7.8, "HSE06": -9.6, "DD-PBE0": -10.0, "HISS": -12.8, "HSE06, relaxed": -9.7}, "range_in_decades": 5.0}, "250 °C": {"prefactor_THz": 11.0, "log10_of_the_rate_per_second": {"r²SCAN": -1.8, "HSE06": -3.1, "DD-PBE0": -3.4, "HISS": -5.4, "HSE06, relaxed": -3.2}, "range_in_decades": 3.6}, "400 °C": {"prefactor_THz": 11.0, "log10_of_the_rate_per_second": {"r²SCAN": 1.5, "HSE06": 0.5, "DD-PBE0": 0.3, "HISS": -1.3, "HSE06, relaxed": 0.4}, "range_in_decades": 2.8}}}], "notes": ["The search ended while the defect was still finding lower forms, so few of this one's hops were tried."]}], "note_on_the_runs": "A run of rough relaxations has up to four, with the time of all and the steps of the longest.", "run_times": ["rough r²SCAN relaxations of a search, in our DFT code, 10 runs (155 atoms): 107 to 351 s each on 8 vCPUs (AMD EPYC, Intel Xeon).", "rough r²SCAN bands, with their saddles and descents, in our DFT code, 79 runs (155 atoms): 63 to 1,129 s each on 8 vCPUs (AMD EPYC, AMD EPYC 9755, Intel Xeon).", "r²SCAN saddle search and single point, in our DFT code, 5 runs (155 atoms): 208 to 533 s each on 8 vCPUs (AMD EPYC, Intel Xeon).", "single points in HSE06, DD-PBE0, HISS, with the search for lower states, in our DFT code, 8 runs (155 atoms): 37 to 107 s each on one H100.", "HSE06 saddle search and single point, in our DFT code, 4 runs (155 atoms): 27 to 36 s each on one H100.", "r²SCAN relaxation and single point, in our DFT code, 4 runs (155 atoms): 172 to 455 s each on 8 vCPUs (AMD EPYC, Intel Xeon).", "HSE06 relaxation and single point, in our DFT code, 4 runs (155 atoms): 20 to 27 s each on one H100.", "the whole cell's rough r²SCAN force constants, by finite differences, in our DFT code, 8 runs (155 atoms): 146 to 175 s each on one H100.", "single points in r²SCAN, HSE06, DD-PBE0, HISS, with the search for lower states, in our DFT code, 4 runs (155 atoms): 37 to 47 s each on one H100."]}